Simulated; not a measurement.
{"formula": "Sr3BiGaO6", "space_group": "P2_1/c", "property": "Bader charges", "method": {"name": "r²SCAN, with Bader's analysis of the density", "program": "our DFT code", "known_error": "In our tests on over 100 crystals, our DFT code's and VASP's mean charges of an element differed by 0.01 e in the median, and by about 0.3 e at most, in perchlorates, where our DFT code's match a calculation with all the electrons."}, "notes": ["Sites are numbered by element in the order of the structure's list, and are given only where an element's atoms differ by 0.05 e or more.", "A Bader charge is not an oxidation state: in a salt it's usually smaller, and in an alloy it also counts how the atoms share the space.", "Our own script averages the atoms' charges, and gives any maximum of the density on a bond between two like atoms of a non-metal or metalloid to those atoms.", "The values leave out spin–orbit coupling.", "The remaining notes are on the crystal's structure and ground state.", "With spin–orbit coupling a gap in r²SCAN is usually too narrow, so it needn't be nearer the real one than the gap without."], "caution": "The crystal's structure or ground state is in some doubt; see the notes after the results.", "values": {"mean_charges_e": {"Sr": 1.59, "Bi": 1.64, "Ga": 1.96, "O": -1.4}, "charges_of_unlike_sites_e": {"O1": -1.35, "O2": -1.42, "O3": -1.47, "O4": -1.42, "O5": -1.35, "O6": -1.38}, "mean_basin_volumes_Å3": {"Sr": 16.7, "Bi": 22.6, "Ga": 7.1, "O": 14.9}}, "structure": {"cell": {"a": 5.327, "b": 23.717, "c": 7.536, "beta": 134.71}, "sites": [["Sr", "4e", 0.233, 0.1736, 0.2284], ["Sr", "4e", 0.236, 0.1744, 0.7297], ["Sr", "4e", 0.2543, 0.5574, 0.2625], ["Bi", "4e", 0.2573, 0.559, 0.7443], ["Ga", "4e", 0.2659, 0.7395, 0.2699], ["O", "4e", 0.1542, 0.063, 0.1478], ["O", "4e", 0.2333, 0.2492, 0.9795], ["O", "4e", 0.2621, 0.6571, 0.2655], ["O", "4e", 0.2662, 0.7494, 0.5202], ["O", "4e", 0.2817, 0.6462, 0.782], ["O", "4e", 0.3297, 0.052, 0.7435]], "relaxed_in": "r²SCAN", "starting_structure": "a guess, made by putting other elements into another crystal's structure, and relaxing or resizing it with learned potentials"}, "ground_state": {"method": "r²SCAN", "program": "our DFT code", "energy_above_hull_meV_per_atom": 0, "magnetic_order": "none"}, "notes_on_the_results": {"notes": ["The remaining notes are on the crystal's structure and ground state.", "The ground state's band edges weren't searched for again with spin–orbit coupling, so its gap with that may be too wide.", "Without spin–orbit coupling, a wide gap in r²SCAN of an oxide of Bi is typically within about 10% of the measured edge of absorption."]}, "run_times": {"this_property": ["Our DFT code, r²SCAN single point with Bader charges (44 atoms, 60 k-points): 43 s on 16 vCPUs (AMD EPYC)."]}}